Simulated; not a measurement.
{"property": "segregation of a dopant, solute or vacancy to a planar fault", "host": "AlN", "host_structure": "wurtzite", "fault": "I2 stacking fault on (0 0 0 1)", "guest": "Ga on a site of Al, neutral", "series": ["Guests on sites of Al at the I2 stacking fault on (0 0 0 1) in wurtzite AlN"], "definition": "A segregation energy is that of the cell with the guest at a site, less that with it at the reference, 12.2 Å from the fault's middle. A negative one means that the fault binds the guest. The record is for this charge alone, which needn't be the stable one.", "method": "r²SCAN, with plane waves and PAW, in a fixed periodic cell of 240 sites, in which the faults lie 25 Å apart and the guest 10.8 Å from its images. The learned potential PET-MAD, which knows no charge, relaxed 24 starts, with the guest or its neighbours pushed off each site. r²SCAN relaxed every atom, from each ideal site, shaken and without symmetry. The plane waves faded out smoothly about a cutoff of 510 eV, with Gaussian smearing of 0.01 eV, and energies are taken to zero width. The k-mesh was 2×2×1, shifted off Γ. The DFT code's search for lower electronic states ran on each final structure, and included magnetic ones. HSE06 and PBEsol repeated the main sites as single points on r²SCAN's structures, at 480 and 480 eV. The structures were scaled by 1.002 for PBEsol, which brings the pure host to that functional's own volume. There is no spin–orbit coupling, and no vibration or temperature. Neighbours are listed out to 2.30 Å, or to 1.22 times the nearest one's distance if that is more.", "known_errors": "No segregation energy has been checked against a measurement. Wider or longer cells moved ten guests' energies by 0.003 eV (3%) on average, and at most by 0.019. A search with about three times the starts, and harder shakes, changed one of 32 cases drawn at random by over 0.01 eV: an interstitial H, by 0.08. None of those guests had a lone pair.", "segregation_energy_on_the_site_nearest_the_fault's_middle_eV": {"r2SCAN": -0.079, "HSE06": -0.077, "PBEsol": -0.073}, "agreement": "The methods agree on the sign. They span 0.006, or 8% of their mean size.", "sites": [{"height_ang": 0.3, "segregation_energy_eV": {"r2SCAN": -0.079, "HSE06": -0.077, "PBEsol": -0.073}, "r2SCAN": {"without_the_guest": {"stacking": "cubic", "neighbours_ang": "3 N at 1.894, 1 N at 1.908", "bader_charge_e": 2.49}, "neighbours_ang": "3 N at 1.945, 1 N at 1.966", "move_off_the_site_ang": 0.0, "bader_charge_e": 1.63, "gap_on_a_mesh_that_misses_the_band_edges_eV": 4.82}}, {"height_ang": -2.22, "segregation_energy_eV": {"r2SCAN": -0.025, "HSE06": -0.025, "PBEsol": -0.022}, "r2SCAN": {"without_the_guest": {"stacking": "cubic", "neighbours_ang": "3 N at 1.890, 1 N at 1.909", "bader_charge_e": 2.5}, "neighbours_ang": "3 N at 1.941, 1 N at 1.959", "move_off_the_site_ang": 0.01, "bader_charge_e": 1.65, "gap_on_a_mesh_that_misses_the_band_edges_eV": 4.79}}, {"height_ang": 2.81, "segregation_energy_eV": {"r2SCAN": -0.055}, "r2SCAN": {"without_the_guest": {"stacking": "hexagonal", "neighbours_ang": "4 N at 1.894", "bader_charge_e": 2.5}, "neighbours_ang": "3 N at 1.945, 1 N at 1.952", "move_off_the_site_ang": 0.01, "bader_charge_e": 1.64, "gap_on_a_mesh_that_misses_the_band_edges_eV": 4.82}}, {"height_ang": -4.71, "segregation_energy_eV": {"r2SCAN": -0.002}, "r2SCAN": {"without_the_guest": {"stacking": "hexagonal", "neighbours_ang": "3 N at 1.890, 1 N at 1.896", "bader_charge_e": 2.5}, "neighbours_ang": "3 N at 1.941, 1 N at 1.946", "move_off_the_site_ang": 0.01, "bader_charge_e": 1.66, "gap_on_a_mesh_that_misses_the_band_edges_eV": 4.78}}, {"height_ang": 10.29, "segregation_energy_eV": {"r2SCAN": 0.0}, "r2SCAN": {"without_the_guest": {"stacking": "hexagonal", "neighbours_ang": "3 N at 1.890, 1 N at 1.896", "bader_charge_e": 2.5}, "neighbours_ang": "3 N at 1.941, 1 N at 1.947", "move_off_the_site_ang": 0.01, "bader_charge_e": 1.66, "gap_on_a_mesh_that_misses_the_band_edges_eV": 4.81}}, {"height_ang": -12.18, "role": "the reference", "stands_at_eV": 0.0, "r2SCAN": {"without_the_guest": {"stacking": "hexagonal", "neighbours_ang": "3 N at 1.890, 1 N at 1.896", "bader_charge_e": 2.5}, "neighbours_ang": "3 N at 1.941, 1 N at 1.947", "move_off_the_site_ang": 0.01, "bader_charge_e": 1.66, "gap_on_a_mesh_that_misses_the_band_edges_eV": 4.8}}], "change_in_the_fault's_energy_for_each_percent_of_those_sites_mJ_per_m2": {"about": "It's an estimate for dilute guests spread at random, with no segregation. One part sums the energies on the 4 atomic planes of Al nearest the fault, and is uncertain by about 0.4, from the reference alone. The other is from the fault's own stress, as each per cent changes the lattice by +0.031%, taken as alike along all axes.", "r2SCAN": -2.2, "its_parts": {"from_the_sites": -3.1, "from_the_lattice": 0.9}}, "relaxation_volume_at_the_reference_from_the_cell's_pressure_r2SCAN_ang3": 1.9, "clean_fault_r2SCAN": {"energy_mJ_per_m2": 210, "expansion_along_the_normal_ang": 0.069, "volume_for_each_site_ang3": 10.44}, "perfect_crystal_r2SCAN": {"space_group": "P6_3mc (186)", "unstrained_cell_to_which_the_indices_refer": {"a_ang": 3.107, "b_ang": 3.107, "c_ang": 4.979, "alpha": 90.0, "beta": 90.0, "gamma": 120.0}, "bulk_modulus_at_fixed_shape_and_sites_GPa": 211, "unstrained_gap_eV": 4.91}, "structures_r2SCAN": {"about": "The atoms are those nearest the guest, in Å from it, with z along the fault's normal.", "cell_ang": [[9.321, -5.382, 0.0], [0.0, 10.763, 0.0], [-1.554, -0.897, 24.964]], "at_a_height_of_0.3_ang": ["Ga 0.000 0.000 0.000", "N -1.596 -0.922 -0.621", "N 0.000 1.843 -0.621", "N 1.596 -0.922 -0.621", "N 0.000 0.000 1.966", "Al -1.559 -0.900 -2.523", "Al 0.000 1.800 -2.523", "Al 1.559 -0.900 -2.523", "Al 1.559 0.900 2.528", "Al 0.000 -1.800 2.528", "Al -1.559 0.900 2.528", "Al 1.559 2.700 0.005", "Al 3.118 0.001 0.005", "Al -1.558 -2.701 0.005", "Al 1.558 -2.701 0.005", "Al -3.118 0.001 0.005", "Al -1.560 2.700 0.005"], "at_the_reference": ["Ga 0.000 0.000 0.000", "N -1.592 -0.919 -0.621", "N 1.592 -0.919 -0.621", "N 0.000 1.839 -0.621", "N 0.000 0.000 1.947", "Al -1.561 -0.901 2.497", "Al 1.561 -0.901 2.497", "Al 0.000 1.802 2.497", "Al -1.558 -0.899 -2.511", "Al 1.558 -0.899 -2.511", "Al 0.000 1.799 -2.511", "N 0.000 0.000 -3.095", "Al 1.558 2.699 -0.007", "Al 3.116 0.000 -0.007", "Al -1.558 -2.699 -0.007", "Al 1.558 -2.699 -0.007", "Al -3.116 0.000 -0.007", "Al -1.558 2.699 -0.007"]}, "run_times": ["r²SCAN relaxation of the perfect crystal, in the DFT code (4 atoms): 10 s on 8 vCPUs (AMD EPYC).", "r²SCAN relaxation of a fault, with single points of it and of the perfect crystal, in the DFT code (20 atoms): 39 s on 16 vCPUs (AMD EPYC).", "a search of a guest's sites and forms on the learned potential PET-MAD (240 atoms): 121 s on 16 vCPUs (AMD EPYC).", "r²SCAN runs of the wide cell without a guest, in the DFT code, 2 runs (240 atoms): 18 to 79 s each on 16 vCPUs (AMD EPYC).", "r²SCAN relaxation and single point of a guest at one site, in the DFT code, 6 runs (240 atoms): 184 to 223 s each on 16 vCPUs (AMD EPYC).", "HSE06 single points on r²SCAN's structures, in the DFT code (240 atoms): 59 s on one H100.", "PBEsol search for the perfect crystal's volume, in the DFT code (4 atoms): 4 s on 8 vCPUs (AMD EPYC).", "PBEsol single points on r²SCAN's structures, in the DFT code, 3 runs (240 atoms): 83 to 88 s each on 16 vCPUs (AMD EPYC)."]}